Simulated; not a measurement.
{"formula": "Cs3GaGe2O7", "space_group": "C2/c", "property": "orbital make-up of the electronic states", "method": {"name": "r²SCAN, with Löwdin's projections of the states", "program": "our DFT code", "known_error": "In our tests on 61 crystals, our DFT code and VASP agreed within 0.05 eV on a centre and 1 point on a share nine times in ten, but another choice of orbitals often changes a share by 10 to 60% of itself, and typically moves a centre by 0.1 eV, or by 0.3 for an early metal's d and 0.7 for a metal's p."}, "notes": ["Our DFT code projects the states on free atoms' orbitals, made orthogonal by Löwdin's method, and our own script averages over energy, so counts and shares are approximate.", "A shell's centre is the mean energy of the middle 80% of its filled states, over all its element's atoms, and its marks are the means around their 10% and 90% points. Its count includes its share of the bonds, so a formally empty shell has one too.", "What a shell has below the lowest energy that is counted, as in the 2s bands of N, O and F, is left out, so its count can be short.", "Energies are from the valence-band top, and states are counted down to −12 eV, or −17 for Cs 5p, Ga 4s and Ge 4s. A shell may have gaps between its marks, so its centre is a mean and needn't be a level. Weight in a distant band can pull a mark far out, and the centre too.", "The shares of the highest filled and the lowest empty state are means over any states that are degenerate with them. Those within 0.3 eV can differ, since a flatter band nearby can outweigh that state.", "The empty d shell of Cs isn't projected on, so the other atoms' shares take in part of that weight.", "These states are calculated without spin–orbit coupling, which would split Cs 5p.", "The remaining notes are on the crystal's structure and ground state.", "The gap in r²SCAN is typically 20 to 30% too narrow, by our tests."], "caution": "Some of these results are doubtful; see the notes after them.", "values": {"filled_shells": {"Cs 5p": {"electrons_per_atom": 5.9, "centre_eV": -6.58, "lower_mark_eV": -7.0, "upper_mark_eV": -5.9}, "Ga 4s": {"electrons_per_atom": 0.5, "centre_eV": -5.82, "lower_mark_eV": -7.5, "upper_mark_eV": -3.4}, "Ga 4p": {"electrons_per_atom": 0.8, "centre_eV": -3.64, "lower_mark_eV": -6.5, "upper_mark_eV": -1.6}, "Ge 4s": {"electrons_per_atom": 0.6, "centre_eV": -6.89, "lower_mark_eV": -12.2, "upper_mark_eV": -4.1}, "Ge 4p": {"electrons_per_atom": 1.0, "centre_eV": -3.66, "lower_mark_eV": -6.4, "upper_mark_eV": -1.3}, "O 2p": {"electrons_per_atom": 5.1, "centre_eV": -1.87, "lower_mark_eV": -5.3, "upper_mark_eV": -0.2}}, "shares_within_0.3_eV_of_the_valence_band_top_percent": {"O 2p": 94, "Ge 4p": 1, "the rest": 5}, "shares_within_0.3_eV_of_the_conduction_band_bottom_percent": {"O 2p": 13, "Ge 4s": 10, "Ga 4s": 8, "Ge 4p": 1, "the rest": 67}, "shares_of_the_highest_filled_state_percent": {"O 2p": 96, "Ge 4p": 1, "the rest": 3}, "shares_of_the_lowest_empty_state_percent": {"O 2p": 10, "Ge 4s": 9, "Ga 4s": 8, "Ge 4p": 1, "the rest": 72}}, "structure": {"cell": {"a": 9.712, "b": 17.292, "c": 7.687, "beta": 126.59}, "sites": [["Cs", "4e", 0, 0.0119, 0.25], ["Cs", "8f", 0.212, 0.1954, 0.7309], ["Ga", "4e", 0, 0.4411, 0.25], ["Ge", "8f", 0.1646, 0.4005, 0.7409], ["O", "4e", 0, 0.6416, 0.25], ["O", "8f", 0.1086, 0.3745, 0.4833], ["O", "8f", 0.1402, 0.1364, 0.0553], ["O", "8f", 0.1646, 0.4974, 0.2596]], "relaxed_in": "r²SCAN", "starting_structure": "a guess, made by putting other elements into another crystal's structure, and relaxing or resizing it with learned potentials"}, "ground_state": {"method": "r²SCAN", "program": "our DFT code", "energy_above_hull_meV_per_atom": 0, "magnetic_order": "none"}, "notes_on_the_results": {"notes": ["The highest energy at which Cs 5p holds most of the states is −6.05 eV, with no empty range between that and the next filled states.", "The rest of the states lies in shells that aren't named, such as most elements' outer s, or in no orbital, as between the atoms. At the conduction-band bottom it is so large that the named shells are a poor description. Most metals' empty p shells aren't projected on, so their neighbours' counts and shares take in part of that weight."]}, "run_times": {"this_property": ["Our DFT code, r²SCAN single point with density of states (26 atoms, 4×4×4 k-mesh, 8×8×8 k-mesh for the density of states): 2.5 min on 16 vCPUs (Intel Xeon)."]}}